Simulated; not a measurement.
{"series": "Ordered monolayers: R–COOH → RCOO* + ½ H₂; bare Ag(111); 5.56 molecules per nm²", "what_changes": "the tail", "about": "These values are gathered from the members' own records, and the series may have further members that aren't given here. A pair of members is compared in the methods that have both. The methods disagree on it if two put it in opposite orders, each by more than any stated margin, and it's otherwise too close to tell if one is within that margin. Signs are counted likewise. A percentage is null where the mean size is within the margin. Agreement between methods doesn't show that they're right.", "quantities": [{"quantity": "the energy of the equation, per molecule, in eV", "methods_and_checks": ["Plane-wave PAW DFT in VASP 6.6.1, at 0 K with no vibrations. rev-vdW-DF2 relaxed the structures, and r²SCAN+rVV10, optB88-vdW and BEEF-vdW are single points on those. These calculations missed our marks against measured monolayers, as their changes of work function are off by 69 to 87%, mostly too negative, and their energies are unchecked. A second, harder search of 55 random layers found a packing over 0.1 eV lower for 3 of them, by up to 0.3 eV (16%). It moved their changes of work function, which depend strongly on the packing, by about 0.14 eV (12%) on average, and by up to 1.6 eV."], "members": [{"member": "R = ethyl", "rev-vdW-DF2": -0.4, "r²SCAN+rVV10": -0.63, "optB88-vdW": -0.6, "BEEF-vdW": -0.09}, {"member": "R = butyl", "rev-vdW-DF2": -0.54, "r²SCAN+rVV10": -0.78, "optB88-vdW": -0.81, "BEEF-vdW": -0.2}, {"member": "R = octyl", "rev-vdW-DF2": -0.88, "r²SCAN+rVV10": -1.12, "optB88-vdW": -1.29, "BEEF-vdW": -0.4}, {"member": "R = 11-aminoundecyl", "rev-vdW-DF2": -1.27, "r²SCAN+rVV10": -1.55, "optB88-vdW": -1.83, "BEEF-vdW": -0.61}, {"member": "R = 11-hydroxyundecyl", "rev-vdW-DF2": -1.27, "r²SCAN+rVV10": -1.54, "optB88-vdW": -1.81, "BEEF-vdW": -0.63}, {"member": "R = undec-10-enyl", "rev-vdW-DF2": -1.11, "r²SCAN+rVV10": -1.38, "optB88-vdW": -1.62, "BEEF-vdW": -0.49}, {"member": "R = undecyl", "rev-vdW-DF2": -1.12, "r²SCAN+rVV10": -1.38, "optB88-vdW": -1.65, "BEEF-vdW": -0.52}, {"member": "R = dodecyl", "rev-vdW-DF2": -1.21, "r²SCAN+rVV10": -1.47, "optB88-vdW": -1.77, "BEEF-vdW": -0.57}, {"member": "R = octadecyl", "rev-vdW-DF2": -1.72, "r²SCAN+rVV10": -1.98, "optB88-vdW": -2.5, "BEEF-vdW": -0.88}], "agreement": {"margin": 0.1, "all methods": {"on_each_member's_sign": {"agree": 8, "disagree": 0, "too_close_to_tell": 1}, "on_each_pair's_order": {"agree": 28, "disagree": 0, "too_close_to_tell": 8}}, "r²SCAN+rVV10 against rev-vdW-DF2": {"on_each_member's_sign": {"agree": 9, "disagree": 0}, "on_each_pair's_order": {"agree": 30, "disagree": 0, "too_close_to_tell": 6}, "mean_difference": -0.257, "mean_absolute_difference_as_percent_of_the_mean_size": 24.3, "mean_absolute_difference_in_changes_between_members_as_percent_of_their_mean_size": 4.2}, "optB88-vdW against rev-vdW-DF2": {"on_each_member's_sign": {"agree": 9, "disagree": 0}, "on_each_pair's_order": {"agree": 30, "disagree": 0, "too_close_to_tell": 6}, "mean_difference": -0.484, "mean_absolute_difference_as_percent_of_the_mean_size": 45.8, "mean_absolute_difference_in_changes_between_members_as_percent_of_their_mean_size": 42.2}, "BEEF-vdW against rev-vdW-DF2": {"on_each_member's_sign": {"agree": 8, "disagree": 0, "too_close_to_tell": 1}, "on_each_pair's_order": {"agree": 28, "disagree": 0, "too_close_to_tell": 8}, "mean_difference": 0.57, "mean_absolute_difference_as_percent_of_the_mean_size": 53.9, "mean_absolute_difference_in_changes_between_members_as_percent_of_their_mean_size": 41.2}}}, {"quantity": "the change of work function, in eV", "methods_and_checks": ["Plane-wave PAW DFT in VASP 6.6.1, at 0 K with no vibrations. rev-vdW-DF2 relaxed the structures, and r²SCAN+rVV10, optB88-vdW and BEEF-vdW are single points on those. These calculations missed our marks against measured monolayers, as their changes of work function are off by 69 to 87%, mostly too negative, and their energies are unchecked. A second, harder search of 55 random layers found a packing over 0.1 eV lower for 3 of them, by up to 0.3 eV (16%). It moved their changes of work function, which depend strongly on the packing, by about 0.14 eV (12%) on average, and by up to 1.6 eV."], "members": [{"member": "R = ethyl", "rev-vdW-DF2": -0.27, "r²SCAN+rVV10": -0.15, "optB88-vdW": -0.2, "BEEF-vdW": -0.01}, {"member": "R = butyl", "rev-vdW-DF2": -0.34, "r²SCAN+rVV10": -0.21, "optB88-vdW": -0.29, "BEEF-vdW": -0.06}, {"member": "R = octyl", "rev-vdW-DF2": -0.33, "r²SCAN+rVV10": -0.21, "optB88-vdW": -0.27, "BEEF-vdW": -0.06}, {"member": "R = 11-aminoundecyl", "rev-vdW-DF2": -0.74, "r²SCAN+rVV10": -0.63, "optB88-vdW": -0.68, "BEEF-vdW": -0.46}, {"member": "R = 11-hydroxyundecyl", "rev-vdW-DF2": 0.38, "r²SCAN+rVV10": 0.49, "optB88-vdW": 0.44, "BEEF-vdW": 0.66}, {"member": "R = undec-10-enyl", "rev-vdW-DF2": 0.03, "r²SCAN+rVV10": 0.17, "optB88-vdW": 0.08, "BEEF-vdW": 0.3}, {"member": "R = undecyl", "rev-vdW-DF2": -0.27, "r²SCAN+rVV10": -0.16, "optB88-vdW": -0.22, "BEEF-vdW": 0.0}, {"member": "R = dodecyl", "rev-vdW-DF2": -0.34, "r²SCAN+rVV10": -0.21, "optB88-vdW": -0.28, "BEEF-vdW": -0.07}, {"member": "R = octadecyl", "rev-vdW-DF2": -0.33, "r²SCAN+rVV10": -0.21, "optB88-vdW": -0.24, "BEEF-vdW": -0.05}], "agreement": {"margin": 0.3, "all methods": {"on_each_member's_sign": {"agree": 2, "disagree": 0, "too_close_to_tell": 7}, "on_each_pair's_order": {"agree": 19, "disagree": 0, "too_close_to_tell": 17}}, "r²SCAN+rVV10 against rev-vdW-DF2": {"on_each_member's_sign": {"agree": 2, "disagree": 0, "too_close_to_tell": 7}, "on_each_pair's_order": {"agree": 19, "disagree": 0, "too_close_to_tell": 17}, "mean_difference": 0.121, "mean_absolute_difference_as_percent_of_the_mean_size": 36.0, "mean_absolute_difference_in_changes_between_members_as_percent_of_their_mean_size": 3.8}, "optB88-vdW against rev-vdW-DF2": {"on_each_member's_sign": {"agree": 2, "disagree": 0, "too_close_to_tell": 7}, "on_each_pair's_order": {"agree": 19, "disagree": 0, "too_close_to_tell": 17}, "mean_difference": 0.0611, "mean_absolute_difference_as_percent_of_the_mean_size": 18.2, "mean_absolute_difference_in_changes_between_members_as_percent_of_their_mean_size": 4.1}, "BEEF-vdW against rev-vdW-DF2": {"on_each_member's_sign": {"agree": 2, "disagree": 0, "too_close_to_tell": 7}, "on_each_pair's_order": {"agree": 19, "disagree": 0, "too_close_to_tell": 17}, "mean_difference": 0.273, "mean_absolute_difference_as_percent_of_the_mean_size": 81.2, "mean_absolute_difference_in_changes_between_members_as_percent_of_their_mean_size": 2.4}}}]}